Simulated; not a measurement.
{"title": "Diffusion of Cl through VC, as an interstitial", "series": ["Cl in conducting carbides, between the sites", "Light impurities in VC, between the sites"], "method": "Plane-wave PAW DFT in VASP 6.6.1, in a neutral periodic cell of the ideal crystal, of fixed size, with no spin–orbit coupling. The supercells have no spin, though PBEsol tested the guest's main structures for a moment. The learned potentials PET-OMat-S 1.0 and PET-MAD-S 1.6 proposed structures and shaped the optimiser's steps, and give none of the values. r²SCAN relaxed them with quicker settings: a coarse 2×2×2 k-mesh, a smearing of 0.2 eV, a cutoff of 400 eV, and softer PAW datasets, some with fewer semicore shells. Those also gave the guest's force constants, by central differences with the host held still. Its final energies are single points at 500 eV, with the recommended or harder datasets, on a 5×5×5 mesh in the coarse mesh's density (Harris's energy), extrapolated from a smearing of 0.1 eV to none. For those each structure was given any symmetry that it had within 0.1 Å, and stretched to those datasets' lattice, which was relaxed at 800 eV. r²SCAN+rVV10, PBEsol and RPBE gave single points at those structures on the coarse mesh, stretched to each one's own lattice (for r²SCAN+rVV10 only to first order, by the pressure), and take r²SCAN's correction for the mesh and its force constants. Each relaxed its own gases and elements.", "search": "Between them the potentials found 47 forms and tried 167 paths. r²SCAN's runs on those that could matter numbered 88 for single points, 3 for relaxations and 9 for searches for saddles. Each new saddle that converged was followed down to its ends. Twenty random cases were searched again, harder and from another seed but with the same potentials. They gave no path that was over 0.02 eV (1%) lower. The guest may push out a host atom that stays near, but the crystal has no other defect. In a real film, grain boundaries are often much faster than the lattice.", "definitions": "A migration barrier is the highest saddle of the lowest path found on which the guest can travel without end in those directions, over its lowest form. Directions are on the conventional cell's three axes. The diffusivity is a lone interstitial's, from harmonic transition-state theory for each hop found, summed over the crystal's network of them. It counts only the guest's own vibrations, and leaves out the host's, tunnelling, recrossing, expansion, melting and changes of phase. The theory fails where a barrier is under a few kT, and an error of 0.1 eV is 0.75 decades at 400 °C. The activation energy and D₀ are those of the tangent to ln D against 1/kT. The permeability is the interstitials' steady flux times a film's thickness, with 1 bar of each named gas on one side and no guest on the other. It assumes a dilute solution, surfaces in equilibrium with the gases, and that no compound of the guest forms, so under a reactive gas it's only a coefficient, to be scaled down to the guest's real activity. A relaxation volume is the defect's swelling of the crystal at a fixed shape: the rise in the cell's pressure times its volume, over the bulk modulus for an even scaling of the perfect crystal. A free crystal's can differ much where the crystal is anisotropic or its atoms shift under pressure, and a small one even in sign. The strain energy is roughly what the even swelling would release, and hasn't been taken off.", "known_errors": "We found no sound measurement for this sort of guest and host, so these values are unchecked. In tests, a still finer mesh moved barriers by up to 0.04 eV (3%) in eight cases, harder datasets at 600 eV by up to 0.01 eV (1%) in six, and a self-consistent density by as much in five. The fine mesh's own correction can be 0.2 eV (about 10%), so the path that the coarse one chose may not be quite the lowest. The cell's size wasn't tested. Relaxation volumes come from the coarse mesh, and were up to 12% off for five interstitials, and probably about 20% for copper's vacancy, though one doubtful test gave 50%. A hop that seemed to lie well under the highest had only one single point, which can miss its top.", "doubts": ["In tests with spin in another program, r²SCAN gave this crystal moments, alone or around a vacancy, which are probably an error of that functional. These runs leave them out.", "Some of these results are doubtful; see the notes after them."], "host": {"name": "VC", "structure": "rock salt", "space_group": "Fm-3m (225)", "r²SCAN lattice constants, Å": [4.147, 4.147, 4.147], "r²SCAN bulk modulus, under a uniform stretch with no relaxation, GPa": 322, "supercell": "128 sites, about 12 Å or more from their images", "formation energy, eV per atom": {"r²SCAN": -0.58, "r²SCAN+rVV10": -0.59, "PBEsol": -0.53, "RPBE": -0.48}, "r²SCAN mean Bader charges, e": {"V": 1.58, "C": -1.58}}, "traps": "In r²SCAN, the C vacancy binds this guest by 3.28 eV. In r²SCAN, the V vacancy binds this guest by 4.52 eV. That vacancy isn't a plain one: when alone a host atom leaves its site, and with the guest a host atom leaves its site. With vacancies in equilibrium, r²SCAN has at most about 10^-27 of the guests as interstitials at 400 °C. So a measured diffusivity would be that much lower, unless the guest moves faster with vacancies, which wasn't calculated. Such traps lower the effective diffusivity, but not the steady permeation by interstitials.", "values": {"migration barrier in all three dimensions, eV": {"static": {"r²SCAN": 4.89, "r²SCAN+rVV10": 5.04, "PBEsol": 4.46, "RPBE": 4.25}, "with zero-point energies": {"r²SCAN": 4.89, "r²SCAN+rVV10": 5.04, "PBEsol": 4.46, "RPBE": 4.24}}, "agreement": "r²SCAN, r²SCAN+rVV10, PBEsol and RPBE put the lowest static barrier from 4.25 to 5.04 eV, a spread of 16% of r²SCAN's value.", "diffusivity": {"log₁₀ D, with D in m²/s": {"100 °C": {"r²SCAN": -72.5, "r²SCAN+rVV10": -74.5, "PBEsol": -67.0, "RPBE": -63.6}, "400 °C": {"r²SCAN": -42.8, "r²SCAN+rVV10": -43.9, "PBEsol": -39.9, "RPBE": -37.9}, "800 °C": {"r²SCAN": -29.0, "r²SCAN+rVV10": -29.7, "PBEsol": -27.2, "RPBE": -25.9}}, "activation energy at 400 °C, eV": {"r²SCAN": 4.94, "r²SCAN+rVV10": 5.1, "PBEsol": 4.53, "RPBE": 4.29}, "log₁₀ D₀ at 400 °C, with D₀ in m²/s": {"r²SCAN": -5.8, "r²SCAN+rVV10": -5.8, "PBEsol": -5.9, "RPBE": -5.8}}, "log₁₀ of the permeability, in atoms m⁻¹ s⁻¹": {"under Cl₂": {"100 °C": {"r²SCAN": -120.6, "r²SCAN+rVV10": -121.5, "PBEsol": -112.4, "RPBE": -112.7}, "400 °C": {"r²SCAN": -58.2, "r²SCAN+rVV10": -58.7, "PBEsol": -53.7, "RPBE": -53.8}, "800 °C": {"r²SCAN": -29.1, "r²SCAN+rVV10": -29.5, "PBEsol": -26.4, "RPBE": -26.4}}, "under HCl and H₂": {"100 °C": {"r²SCAN": -133.9, "r²SCAN+rVV10": -134.7, "PBEsol": -125.2, "RPBE": -125.1}, "400 °C": {"r²SCAN": -65.8, "r²SCAN+rVV10": -66.2, "PBEsol": -61.0, "RPBE": -60.9}, "800 °C": {"r²SCAN": -34.0, "r²SCAN+rVV10": -34.3, "PBEsol": -31.1, "RPBE": -31.0}}}}, "the lowest form, in r²SCAN": {"form": "The guest is on a site of C, 0.07 Å from its centre. An atom of C (3.3 Å from the guest) lies off the sites, or shares one.", "guest's nearest atoms' distances, Å": {"V": [2.32, 2.32, 2.36, 2.37, 2.37, 2.38], "C": [2.87, 2.87, 2.92, 2.92, 2.94, 2.94, 2.95, 2.95, 2.96, 2.97, 2.99, 2.99]}, "guest's Bader charge, e": -0.76, "guest's Bader volume, Å³": 14.1, "quanta of the guest's vibrations, meV": [37, 41, 41], "relaxation volume, Å³": 19.4, "strain energy of the fixed cell, eV": 0.33, "atoms around the guest (x y z from it, Å)": "V -0.01 0.06 -2.32; V 2.32 0.06 0.01; V -0.18 -2.35 0.18; V -2.37 0.06 0.03; V -0.03 0.06 2.37; V -0.04 2.38 0.04; C 0.13 -2.07 -1.98; C 1.98 -2.07 -0.13; C 2.04 0.04 2.08; C -2.08 0.04 -2.04; C 2.04 2.12 0.03; C -0.03 2.12 -2.04; C -2.14 -2.03 0.05; C -0.05 -2.03 2.14; C 2.09 0.16 -2.09; C -2.10 0.06 2.10; C -0.03 2.13 2.11; C -2.11 2.13 0.03; C 1.27 -2.80 -1.27"}, "the highest saddle for travel in all three dimensions, in r²SCAN": {"on a hop in which": "the guest moves 2.28 Å", "form": "The guest lies 1.48 Å from the nearest site, which is one of C. Sites with no atom of their own within 0.7 Å: C (1.5 Å from the guest), C (1.6 Å from the guest). An atom of C (3.3 Å from the guest) lies off the sites, or shares one. An atom of C (3.4 Å from the guest) lies off the sites, or shares one.", "guest's nearest atoms' distances, Å": {"V": [2.06, 2.06, 2.28, 2.33], "C": [2.34, 2.34]}, "guest's Bader charge, e": -0.82, "guest's Bader volume, Å³": 14.8, "quanta of the guest's vibrations across the path, meV": [42, 74], "relaxation volume, Å³": 27.9, "strain energy of the fixed cell, eV": 0.68, "atoms around the guest (x y z from it, Å)": "V -1.43 0.65 -1.33; V 1.31 0.65 1.45; V 0.99 -1.79 -1.01; V -1.07 -1.76 1.10; C 1.08 -1.71 1.18; C -1.18 -1.71 -1.08; C 0.99 2.57 1.14; C -1.09 2.57 -1.03; V 0.98 2.67 -0.88; V -1.08 2.67 0.99; C 1.90 1.41 -2.28; V 3.19 0.49 -0.88; C 3.16 0.51 1.15; C -2.01 1.41 2.38; C -1.18 0.47 -3.19; V 0.77 0.26 -3.34; C -3.27 0.50 -1.04; V -3.29 0.50 0.98"}, "path": {"about": "These hops can be repeated without end, with any steps between forms that differ by under 0.35 Å, which are taken to have no barrier and aren't listed. Energies here are r²SCAN's with the quicker settings, which can be 0.1 eV or more off, over form A, which is the lowest. A form with no energy wasn't fully relaxed in DFT, and its shape may be a learned potential's.", "forms": {"A": {"energy, eV": 0.0, "form": "The guest is on a site of C, 0.07 Å from its centre. An atom of C (3.3 Å from the guest) lies off the sites, or shares one.", "guest's nearest atoms' distances, Å": {"V": [2.32, 2.32, 2.36, 2.37, 2.37, 2.38], "C": [2.87, 2.87, 2.92, 2.92, 2.94, 2.94, 2.95, 2.95, 2.96, 2.97, 2.99, 2.99]}}, "B": {"energy, eV": 0.17, "form": "The guest is on a site of C, 0.17 Å from its centre. An atom of C (2.4 Å from the guest) lies off the sites, or shares one.", "guest's nearest atoms' distances, Å": {"V": [2.28, 2.28, 2.28, 2.44, 2.44, 2.44], "C": [2.43, 2.81, 2.81, 2.81, 2.95, 2.95, 2.95, 2.95, 2.95, 2.95]}}, "C": {"energy, eV": null, "form": "The guest is on a site of C, 0.24 Å from its centre. Site with no atom of its own within 0.7 Å: C (2.8 Å from the guest). An atom of C (2.3 Å from the guest) lies off the sites, or shares one. An atom of C (4.5 Å from the guest) lies off the sites, or shares one.", "guest's nearest atoms' distances, Å": {"V": [2.2, 2.3, 2.31, 2.35, 2.51, 2.51], "C": [2.33, 2.69, 2.84, 2.85]}}, "D": {"energy, eV": null, "form": "The guest is on a site of C, 0.41 Å from its centre. Site with no atom of its own within 0.7 Å: C (2.5 Å from the guest). An atom of C (2.5 Å from the guest) lies off the sites, or shares one. An atom of C (3.1 Å from the guest) lies off the sites, or shares one.", "guest's nearest atoms' distances, Å": {"V": [2.21, 2.23, 2.3, 2.45, 2.56, 2.62], "C": [2.53, 2.67, 2.76, 2.84, 2.85]}}}, "hops": [{"from": "A", "to": "B", "top, eV": null, "note": "No saddle was shown to join these forms. The path is a learned potential's or a straight one, which DFT checked only by single points."}, {"from": "B", "to": "C", "top, eV": null, "note": "No saddle was shown to join these forms. The path is a learned potential's or a straight one, which DFT checked only by single points."}, {"from": "C", "to": "D", "in which": "the guest moves 2.39 Å", "top, eV": 4.77}, {"from": "D", "to": "B", "top, eV": null, "note": "No saddle was shown to join these forms. The path is a learned potential's or a straight one, which DFT checked only by single points."}, {"from": "B", "to": "A", "top, eV": null, "note": "No saddle was shown to join these forms. The path is a learned potential's or a straight one, which DFT checked only by single points."}]}, "notes_on_the_results": {"doubts": ["In the lowest interstitial at least one of the host's atoms has left its own site, which may take a high barrier. The values assume that such an atom stays near, though it may go off altogether and leave the guest with a vacancy. By the quicker settings, the guest in the undisturbed crystal lies about 6.4 eV higher, and would have a higher solution energy, a stronger binding to vacancies and perhaps a lower barrier, by up to that much.", "The fixed cell holds 0.33 eV of strain with the lowest interstitial, and in a larger one its energy would probably be lower by half of that or more.", "The fixed cell holds 0.68 eV of strain with the highest saddle, and in a larger one its energy would probably be lower by half of that or more.", "So high a barrier has many rival paths, and may be too high."]}, "run_times": ["a perfect crystal, relaxed in r²SCAN in VASP, 4 runs (1 to 2 atoms): 64 to 152 s each on 32 vCPUs (AMD EPYC, Intel Xeon).", "a perfect crystal, relaxed in PBEsol in VASP, 3 runs (1 to 2 atoms): 40 to 49 s each on 32 vCPUs (AMD EPYC).", "a perfect crystal, relaxed in RPBE in VASP, 3 runs (1 to 2 atoms): 35 to 57 s each on 32 vCPUs (AMD EPYC, Intel Xeon).", "a perfect crystal, relaxed in r²SCAN+rVV10 in VASP, 3 runs (1 to 2 atoms): 68 to 111 s each on 32 vCPUs (AMD EPYC).", "a reference gas, relaxed in r²SCAN in VASP, with its vibrations, 3 runs (2 atoms): 197 to 272 s each on 16 vCPUs (AMD EPYC).", "a reference gas, relaxed in PBEsol in VASP, with its vibrations, 3 runs (2 atoms): 118 to 195 s each on 16 vCPUs (AMD EPYC).", "a reference gas, relaxed in RPBE in VASP, with its vibrations, 3 runs (2 atoms): 90 to 118 s each on 16 vCPUs (AMD EPYC).", "a reference gas, relaxed in r²SCAN+rVV10 in VASP, with its vibrations, 3 runs (2 atoms): 550 to 918 s each on 16 vCPUs (AMD EPYC).", "single points in r²SCAN and r²SCAN+rVV10 in VASP, with Bader charges by critic2, and r²SCAN's levels on the fine mesh, 8 runs (128 to 129 atoms): 6,480 to 20,462 s each on 32 vCPUs (AMD EPYC, Intel Xeon).", "a PBEsol single point in VASP, on the coarse mesh, 8 runs (128 to 129 atoms): 843 to 1,336 s each on 16 vCPUs (AMD EPYC, Intel Xeon).", "a RPBE single point in VASP, on the coarse mesh, 8 runs (128 to 129 atoms): 1,149 to 1,969 s each on 16 vCPUs (AMD EPYC, Intel Xeon).", "a search for forms and paths with the learned potential PET-OMat-S 1.0, which only proposes structures (129 atoms): 1,293 s on 8 vCPUs (Intel Xeon).", "a search for forms and paths with the learned potential PET-MAD-S 1.6, which only proposes structures (129 atoms): 2,618 s on 8 vCPUs (AMD EPYC).", "the choice of the next runs, with any further paths from the learned potential PET-OMat-S 1.0, 17 runs: 6 to 730 s each on 4 vCPUs (AMD EPYC, Intel Xeon).", "a r²SCAN single point in VASP, to screen a proposed structure, 88 runs (129 atoms): 737 to 2,677 s each on 16 vCPUs (AMD EPYC, Intel Xeon).", "a r²SCAN relaxation in VASP, with the guest's force constants, 3 runs (129 atoms): 2,880 to 6,093 s each on 32 vCPUs (AMD EPYC).", "a r²SCAN search for a saddle in VASP, with the guest's force constants and a descent to its ends, 9 runs (129 atoms): 6,776 to 20,093 s each on 32 vCPUs (AMD EPYC, Intel Xeon).", "the choice of the next runs, with any further paths from the learned potential PET-OMat-S 1.0, 6 runs: 5 to 319 s each on 16 vCPUs (AMD EPYC 9755, Intel Xeon 6975P-C).", "a learned potential's force constants, which shape the optimiser's steps (129 atoms): 53 s on 16 vCPUs (Intel Xeon 6975P-C).", "PBEsol single points in VASP, with and without spin, 2 runs (129 atoms): 1,949 to 2,624 s each on 16 vCPUs (Intel Xeon)."]}